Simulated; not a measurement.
{"reaction": "SiH2Cl2 + Al(N(CH3)2)3 → SiHCl2N(CH3)2 + AlH(N(CH3)2)2", "what": "Exchange of ligands in the gas: H on Si changes places with N(CH3)2 on the Al of Al(N(CH3)2)3.", "about": "One reaction of two uncharged molecules in the gas. The first is a precursor for atomic layer or chemical vapour deposition, a fragment of one or the product of its earlier exchanges, and the other a co-reactant, etchant, by-product or radical that it may meet. Such reactions run where doses overlap, and are only analogues of those on a surface. The reaction was listed by rule, so the same pair may react faster in another way, and its molecules may never have been made. Each is taken as a monomer, though some, such as BH3 and many of Al's, dimerise. Formulas show which atoms are joined, and no multiple bonds.", "method": {"program": "PySCF 2.15.1, in Gaussian basis sets with density fitting. Elements beyond Kr have scalar-relativistic core potentials, and lighter ones no relativity.", "search": "The learned potential OrbMol-v2 searched each molecule's shapes, conformers and spins. It sought the path from random guesses with the bonds half made, and by drawing the free molecules together, and followed each saddle down on both sides. Isomers of one complex are taken to interconvert freely.", "structures": "The lowest few forms of each molecule and the lowest path's saddles were relaxed in ωB97X-D3(BJ), in def2-TZVP with def2-SVP on C and H. So were that path's intermediates, and the reactants' complex and the deepest one where the potential binds them by over 34 kJ/mol, in one whole spin. That functional also gave the harmonic vibrations (by finite differences), the dipoles, the Mayer bond orders and the Hirshfeld charges, whose free atoms are spherical, spin-restricted Hartree–Fock ones.", "energies": "Single points on those structures in def2-TZVPD, with no counterpoise correction. ωB97M-V is the main method, and each molecule has the spin that is lowest in it. Open shells are unrestricted, and so is a singlet saddle, pair's complex or molecule with a partly filled d shell, where ωB97X-D3(BJ) finds that lower. Those states were tested for stability only in that functional, from which the others start. The d⁰ molecules of Cr, Ru and Os were tested too, unless a doubt says otherwise, but are taken as open shells only where all four functionals prefer that by 8 kJ/mol or more, since exact exchange favours it. Other singlet molecules are restricted and untested. r²SCAN has no exact exchange, and usually puts barriers too low. Spin–orbit coupling is left out, but for the levels of free O, OH and halogen atoms, which are from separate first-order PBE0 runs in our DFT code.", "thermal_terms": "Ideal gases at 1 bar, of rigid rotors with unscaled harmonic vibrations, each in one conformer. The entropy of modes under about 100 cm⁻¹ is damped by Grimme's formula. All the methods share these terms.", "rates": "Transition-state theory from the free reactants over each saddle, with Eckart's tunnelling. That is in series with their meeting, as hard spheres 5 Å across, and with the products' parting, by detailed balance with such a meeting (or for a single product, with its falling apart at kT/h). They're forward rates, in the limit of high pressure, with any complex in a steady state. An error of 10 kJ/mol changes one eightfold at 300 °C. The shared entropies' error can be tenfold too, and isn't in the spread.", "starts": "The second search also started from like pairs' saddles."}, "known_errors": ["Against measurements on small molecules, ωB97M-V missed three of our five marks. Its reaction enthalpies are off by 7 kJ/mol on average (8%) in 27 cases with no transition metal, which passed, and by 20 (24%) in 14 with one, which missed. Its 16 rates of abstraction are off threefold on average, which passed. Its 12 other rates are off twentyfold, and their changes between like cases by 106%, which missed. The worst are its only two of transition metals: Ti(NMe2)4 with NH3 is ten million times too slow, for no known reason, and Fe(CO)4 with H2, which changes spin, 20,000 times too fast. Its 20 activation energies are off by 7 kJ/mol (42%), which missed. In that order CCSD(T), which lacks that Ti case, is off by 6%, 16%, elevenfold, eightfold and 21%. Four more cases have no calculated rate. Nearly all the rates are of silanes and germanes, and none is of Mo, W, Ru, Rh or Ir, nor of an exchange between centres, a silylation, an addition to an oxo or a transfer of O.", "In 47 random cases with a rate, most of them small, a separate search from other random starts gave one over ten times higher in 1 (2%), by 300,000 times, and over ten times lower in 2.", "DFT refines only the potential's lowest saddle for a stage, unless that fails. "], "molecules": {"SiH2Cl2": {"spin": "singlet", "reacting_bonds": ["Si–H 1.47 Å, order 0.94"], "charges_e": ["Si +0.35"], "dipole_D": 1.23, "symmetry_number": 2}, "Al(N(CH3)2)3": {"spin": "singlet", "reacting_bonds": ["Al–N 1.78 Å, order 1.11"], "charges_e": ["Al +0.58"], "dipole_D": 0.0, "symmetry_number": 6}, "SiHCl2N(CH3)2": {"spin": "singlet", "reacting_bonds": ["Si–N 1.69 Å, order 1.24"], "charges_e": ["Si +0.37"], "dipole_D": 2.58, "symmetry_number": 1}, "AlH(N(CH3)2)2": {"spin": "singlet", "reacting_bonds": ["Al–H 1.58 Å, order 0.98"], "charges_e": ["Al +0.53"], "dipole_D": 0.94, "symmetry_number": 2}}, "reaction_enthalpy_at_298_K_kJ_mol": {"ωB97M-V": -2.0, "PW6B95-D3(BJ)": 0.5, "PBE0-D3(BJ)": -2.4, "r²SCAN-D4": 1.2, "range": "3.6 kJ/mol, of values near zero", "signs": "too near zero to tell"}, "of_which_zero_point_kJ_mol": -1.4, "reaction_entropy_at_298_K_J_mol_K": 27.7, "ωB97M-V_reaction_free_energy_at_1_bar_kJ_mol": {"100 °C": -12.3, "200 °C": -15.0, "300 °C": -17.7, "400 °C": -20.4}, "paths": [{"whole_spin": "singlet", "tries": 252, "path": "The lowest that one search found. A lower one may exist.", "another_search": "Those tries were in two searches, and the other's path is 2.0 powers of ten slower at 300 °C in ωB97M-V.", "stages": [{"saddle_between": "the reactants' complex and an intermediate with both the old and the new bonds, by descents in DFT", "imaginary_mode_cm-1": "75i", "enthalpy_over_the_free_reactants_at_298_K_kJ_mol": {"ωB97M-V": -12.3, "PW6B95-D3(BJ)": -15.4, "PBE0-D3(BJ)": -17.1, "r²SCAN-D4": -12.3, "range": "4.8 kJ/mol, 34% of their mean size", "signs": "agree"}, "of_which_zero_point_kJ_mol": 6.1, "entropy_at_298_K_J_mol_K": -178.0, "parting": ["Si–H 1.49 Å, order 0.79", "Al–N 1.82 Å, order 0.94"], "forming": ["Si–N 2.66 Å, order 0.17", "Al–H 2.09 Å, order 0.16"], "other_bonds_between_the_two": ["Si–Al 3.01 Å, order 0.13"], "charge_on_the_first_reactants_atoms_e": -0.02, "structure_Å": "Cl 0.00 0.00 0.00; Si 0.16 1.83 0.88; H 0.98 2.78 0.09; H 0.28 1.82 2.34; Cl -1.70 2.70 0.58; Al 3.01 2.71 0.55; C 2.65 1.02 2.84; H 1.96 0.22 3.16; H 3.65 0.78 3.26; H 2.31 1.96 3.31; N 2.68 1.14 1.39; C 3.16 -0.10 0.78; H 4.18 -0.35 1.13; H 3.18 -0.02 -0.31; H 2.50 -0.95 1.04; C 2.79 5.48 0.97; H 3.64 6.18 0.86; H 2.34 5.35 -0.03; H 2.04 5.98 1.61; N 3.20 4.20 1.51; C 3.80 4.32 2.83; H 4.17 3.35 3.19; H 3.08 4.71 3.58; H 4.66 5.01 2.81; C 2.70 1.94 -2.20; H 3.44 1.34 -2.77; H 1.98 1.24 -1.75; H 2.14 2.55 -2.94; N 3.33 2.77 -1.20; C 4.22 3.76 -1.77; H 5.04 3.29 -2.35; H 3.69 4.44 -2.46; H 4.68 4.37 -0.99"}, {"saddle_between": "an intermediate with both the old and the new bonds and the products' complex, by descents in DFT", "imaginary_mode_cm-1": "31i", "enthalpy_over_the_free_reactants_at_298_K_kJ_mol": {"ωB97M-V": -14.0, "PW6B95-D3(BJ)": -20.8, "PBE0-D3(BJ)": -24.2, "r²SCAN-D4": -17.6, "range": "10.2 kJ/mol, 53% of their mean size", "signs": "agree"}, "of_which_zero_point_kJ_mol": 10.3, "entropy_at_298_K_J_mol_K": -198.1, "parting": ["Si–H 1.59 Å, order 0.57", "Al–N 1.93 Å, order 0.68"], "forming": ["Si–N 1.94 Å, order 0.70", "Al–H 1.81 Å, order 0.38"], "other_bonds_between_the_two": ["Si–Al 2.68 Å, order 0.25"], "charge_on_the_first_reactants_atoms_e": -0.17, "structure_Å": "Cl 0.00 0.00 0.00; Si -0.95 0.95 -1.64; H -1.40 -0.53 -2.00; H 0.22 1.30 -2.48; Cl -1.64 2.56 -0.50; Al -1.83 -0.44 -3.75; C -1.98 2.57 -3.81; H -0.91 2.69 -4.02; H -2.30 3.44 -3.21; H -2.53 2.57 -4.76; N -2.21 1.33 -3.06; C -3.62 1.28 -2.60; H -3.78 0.42 -1.94; H -4.30 1.19 -3.46; H -3.86 2.20 -2.04; C -3.87 -2.19 -2.71; H -4.94 -1.89 -2.69; H -3.85 -3.30 -2.73; H -3.42 -1.88 -1.75; N -3.16 -1.62 -3.83; C -3.65 -2.11 -5.10; H -3.56 -3.21 -5.19; H -3.09 -1.66 -5.94; H -4.72 -1.86 -5.25; C -0.18 -1.93 -5.41; H -0.88 -2.68 -5.02; H -0.22 -1.98 -6.52; H 0.84 -2.24 -5.11; N -0.50 -0.60 -4.92; C 0.46 0.38 -5.39; H 0.21 1.39 -5.03; H 0.49 0.42 -6.49; H 1.48 0.15 -5.04"}], "lowest_complexes_found": [{"what": "the products' complex", "enthalpy_over_the_free_reactants_at_298_K_kJ_mol": {"ωB97M-V": -96.2, "PW6B95-D3(BJ)": -91.8, "PBE0-D3(BJ)": -95.8, "r²SCAN-D4": -85.9, "range": "10.3 kJ/mol, 11% of their mean size", "signs": "agree"}, "entropy_at_298_K_J_mol_K": -203.7, "parting": ["Si–H 3.65 Å, order 0.00", "Al–N 1.98 Å, order 0.59"], "forming": ["Si–N 1.84 Å, order 0.84", "Al–H 1.59 Å, order 1.01"], "other_bonds_between_the_two": ["Si–N 2.03 Å, order 0.62"], "charge_on_the_first_reactants_atoms_e": -0.25}, {"what": "an intermediate with both the old and the new bonds", "enthalpy_over_the_free_reactants_at_298_K_kJ_mol": {"ωB97M-V": -12.5, "PW6B95-D3(BJ)": -19.0, "PBE0-D3(BJ)": -22.2, "r²SCAN-D4": -15.3, "range": "9.7 kJ/mol, 56% of their mean size", "signs": "agree"}, "entropy_at_298_K_J_mol_K": -180.1, "parting": ["Si–H 1.57 Å, order 0.61", "Al–N 1.92 Å, order 0.69"], "forming": ["Si–N 1.97 Å, order 0.66", "Al–H 1.85 Å, order 0.35"], "other_bonds_between_the_two": ["Si–Al 2.67 Å, order 0.24"], "charge_on_the_first_reactants_atoms_e": -0.18}]}], "rates": {"°C": [100, 200, 300, 400], "log10_rate_constant_cm3_per_molecule_and_s": {"ωB97M-V": [-14.9, -15.1, -15.3, -15.3], "PW6B95-D3(BJ)": [-14.1, -14.5, -14.7, -14.9], "PBE0-D3(BJ)": [-13.7, -14.2, -14.5, -14.6], "r²SCAN-D4": [-14.5, -14.8, -15.0, -15.1], "range": [1.2, 0.9, 0.8, 0.7]}, "ωB97M-V_log10_chance_per_collision": [-5.3, -5.6, -5.8, -5.9], "ωB97M-V_limited_at_300_°C_by": "a saddle", "ωB97M-V_tunnelling_factor_at_the_highest_saddle": [1.0, 1.0, 1.0, 1.0]}, "doubts": ["Some of these results are doubtful; see the notes after them."], "notes_on_the_results": {"doubts": ["Its highest saddle lies below the free reactants in electronic energy, where transition-state theory overstates the rate. No barrier was sought on the way into the complex before it."]}, "run_times": ["search over shapes, conformers and spins, with the learned potential OrbMol-v2, 3 runs (5 to 20 atoms): 13 to 103 s each on 4 vCPUs (AMD EPYC, Intel Xeon).", "ωB97X-D3(BJ) relaxations and vibrations, and single points in four functionals, in PySCF (5 atoms): 66 s on 4 vCPUs (AMD EPYC).", "search over shapes, conformers and spins, with the learned potential OrbMol-v2 (28 atoms): 123 s on 16 vCPUs (AMD EPYC).", "ωB97X-D3(BJ) relaxations and vibrations, and single points in four functionals, in PySCF (28 atoms): 1,302 s on 16 vCPUs (AMD EPYC).", "ωB97X-D3(BJ) relaxations and vibrations, and single points in four functionals, in PySCF, 2 runs (13 to 20 atoms): 330 to 1,255 s each on 8 vCPUs (AMD EPYC, Intel Xeon).", "search for a reaction's path, with the learned potential OrbMol-v2, 2 runs (33 atoms): 1,395 to 1,888 s each on 16 vCPUs (AMD EPYC, Intel Xeon).", "ωB97X-D3(BJ) saddle search and vibrations, and single points in four functionals, in PySCF, 3 runs (33 atoms): 5,403 to 14,148 s each on 16 vCPUs (AMD EPYC).", "ωB97X-D3(BJ) relaxation of a complex, its vibrations, and single points in four functionals, in PySCF, 3 runs (33 atoms): 4,165 to 6,000 s each on 16 vCPUs (AMD EPYC)."]}